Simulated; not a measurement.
{"series": "Pairs of Al on a site of Si with a defect on a site of Si in silicon, at the charge 0", "what_changes": "the partner", "about": "These values are gathered from the members' own records, and the series may have further members that aren't given here. A pair of members is compared in the methods that have both. The methods disagree on it if two put it in opposite orders, each by more than any stated margin, and it's otherwise too close to tell if one is within that margin. Signs are counted likewise. A percentage is null where the mean size is within the margin. Agreement between methods doesn't show that they're right.", "quantities": [{"quantity": "the relaxation volume, in Å³", "methods_and_checks": ["Plane-wave PAW DFT, from supercells' stresses, with each method on its own lattice. Against measurements, and as a share of their mean size, HSE06 missed the volumes of 12 dopants in Si, Ge, GaAs and diamond by 20% on average, the pressure shifts of 16 levels in Si, Ge, GaAs and InP by 19%, and the traceless dipoles of 6 defects in Si and diamond by 26%, with every clear sign right. Most of those levels' shifts are largely the band's own. No other host was checked, and so no oxide or nitride."], "members": [{"member": "Al on a site of Si", "HSE06": 12.3, "DD-r²SCAN": 12.0, "r²SCAN": 11.7}, {"member": "As on a site of Si", "HSE06": 7.0, "DD-r²SCAN": 6.8, "r²SCAN": 6.9}, {"member": "Au on a site of Si", "HSE06": 7.9, "DD-r²SCAN": 7.5, "r²SCAN": 7.4}, {"member": "B on a site of Si", "HSE06": -10.5, "DD-r²SCAN": -11.0, "r²SCAN": -11.5}, {"member": "Bi on a site of Si", "HSE06": 19.5, "DD-r²SCAN": 19.6, "r²SCAN": 19.9}, {"member": "Ga on a site of Si", "HSE06": 10.9, "DD-r²SCAN": 9.9, "r²SCAN": 9.4}, {"member": "In on a site of Si", "HSE06": 17.5, "DD-r²SCAN": 17.1, "r²SCAN": 17.0}, {"member": "N on a site of Si", "HSE06": -22.6, "DD-r²SCAN": -22.1, "r²SCAN": -22.0}, {"member": "Pt on a site of Si", "HSE06": 3.3, "DD-r²SCAN": 3.2, "r²SCAN": 3.3}, {"member": "S on a site of Si", "HSE06": 4.9, "DD-r²SCAN": 5.2, "r²SCAN": 4.4}, {"member": "Sb on a site of Si", "HSE06": 16.2, "DD-r²SCAN": 16.3, "r²SCAN": 16.5}, {"member": "Se on a site of Si", "HSE06": 8.6, "DD-r²SCAN": 8.8, "r²SCAN": 8.8}, {"member": "Sn on a site of Si", "HSE06": 16.7, "DD-r²SCAN": 16.6, "r²SCAN": 16.7}, {"member": "Te on a site of Si", "HSE06": 15.9, "DD-r²SCAN": 16.2, "r²SCAN": 16.3}, {"member": "Zn on a site of Si", "HSE06": 9.5, "DD-r²SCAN": 8.1, "r²SCAN": 7.4}, {"member": "a vacancy of Si", "HSE06": -16.8}], "agreement": {"margin": 0.7, "all methods": {"on_each_member's_sign": {"agree": 15, "disagree": 0}, "on_each_pair's_order": {"agree": 93, "disagree": 1, "too_close_to_tell": 11}}, "DD-r²SCAN against HSE06": {"on_each_member's_sign": {"agree": 15, "disagree": 0}, "on_each_pair's_order": {"agree": 97, "disagree": 0, "too_close_to_tell": 8}, "mean_difference": -0.193, "mean_absolute_difference_as_percent_of_the_mean_size": 3.2, "mean_absolute_difference_in_changes_between_members_as_percent_of_their_mean_size": 4.9}, "r²SCAN against HSE06": {"on_each_member's_sign": {"agree": 15, "disagree": 0}, "on_each_pair's_order": {"agree": 93, "disagree": 1, "too_close_to_tell": 11}, "mean_difference": -0.327, "mean_absolute_difference_as_percent_of_the_mean_size": 4.7, "mean_absolute_difference_in_changes_between_members_as_percent_of_their_mean_size": 7.3}}}]}